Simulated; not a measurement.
{"formula": "InCr5Se8", "space_group": "F-43m", "property": "magnetocrystalline anisotropy and orbital moments", "method": {"name": "r²SCAN with spin–orbit coupling, by second variation with a local stand-in for r²SCAN's exchange–correlation kernel in the spins' response", "program": "dft", "known_error": "We haven't tested its orbital moments against measurements."}, "notes": ["Orbital moments are means over a site's atoms, within atomic spheres, in second variation, and positive where parallel to the atom's spin.", "The finest k-mesh has 125 points, with 171 empty bands and a smearing of 0.1 eV.", "An element's sites are numbered as they come in the structure.", "The remaining notes are on the crystal's structure and ground state.", "r²SCAN can give a metal moments that are too large, or that the real one lacks, and can choose the wrong order.", "r²SCAN's large moments on Cr made several metals' volumes over 5% too large in our tests."], "caution": "The crystal's structure or ground state is in some doubt; see the notes after the results.", "values": {"anisotropy_constant_MJ_per_m3": null, "spin_magnetisation_T": 0.64, "orbital_moments_μB": {"spins along a": {"Cr1": -0.01, "Cr2": -0.006, "Se1": 0.005, "Se2": 0.002}}}, "structure": {"cell": {"a": 10.749}, "sites": [["In", "4a", 0, 0, 0], ["Cr", "4c", 0.25, 0.25, 0.25], ["Cr", "16e", 0.6213, 0.6213, 0.6213], ["Se", "16e", 0.3853, 0.3853, 0.3853], ["Se", "16e", 0.8611, 0.8611, 0.8611]], "relaxed_in": "r²SCAN", "starting_structure": "a guess, made by putting other elements into a known structure and scaling its cell"}, "ground_state": {"method": "r²SCAN", "program": "dft", "energy_above_hull_meV_per_atom": 0, "magnetic_order": "ferromagnetic"}, "notes_on_the_results": {"notes": ["Spin–orbit coupling is added to the collinear state by second variation. In r²SCAN the spin moments within atomic spheres are Cr1 3.62, Cr2 3.11, Se1 −0.16, Se2 −0.08 μB.", "The crystal and its order are cubic, so to second order in the coupling no direction is favoured. The fourth-order constant that is left isn't calculated. In a metal it is usually some hundredths of a MJ/m³, but can be much more where an atom has a large orbital moment.", "The remaining notes are on the crystal's structure and ground state.", "The Cr ions lie on a symmetry axis and, by a rough count from the net moment, may have their d level partly filled, and no run started from a Jahn–Teller distortion that alternates from ion to ion. So r²SCAN could have missed a gap that needs such a distortion, or an order of the orbitals or charges.", "The ground state's bands, in r²SCAN, touch or overlap only slightly, and that functional can close a real gap."]}, "run_times": {"this_property": ["r²SCAN single point with force-theorem magnetic anisotropy (14 atoms, 5×5×5 k-mesh, spin-polarised): 3.8 min on 4 vCPUs (Intel Xeon)."]}}